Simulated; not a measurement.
{"material": "I4/mmm Sr₂ZnN₂(001) on P-4m2 InGaSb₂(001) [zincblende (100)]", "family": "junctions of semiconductors and insulators", "design": {"substrate": "InGaSb2", "film": "Sr2ZnN2", "fit": 1}, "method": "One abrupt interface between two stoichiometric slabs in vacuum, at 0 K, with the film strained to the substrate. Indices are on the axes of each space group's standard setting. Each crystal was relaxed beforehand in r²SCAN+rVV10 in VASP. The learned potential PET-MAD ranked its faces and endings, and with D3 chose the arrangement, and but for magnetic metals and some other magnets set the film's thinning and inner displacements and each slab's far face, which DFT holds as they are. r²SCAN+rVV10 in our DFT code (PAW, 480 eV, dipole correction) relaxed up to 6 Å on each side of the interface, and the same atoms of each slab alone, for up to three pairs of endings. The values are those of the pair with the highest work of separation less the cost of its two cuts, which is the potential's less what the bare slabs gain in DFT. A further search with PET-MAD and D3 then tried InGaSb₂(001) with endings that keep alternate atoms of a plane, as on a chessboard. Its best pair of endings was relaxed in the same way, with its next if that was within 0.5 J/m², unless the potential put them over 1.5 J/m² behind the first search's best. They're ranked against single points of the first search's leading pair on that build, whose relaxed bare film they use where they share it. In that ranking the cuts' costs are from the bare slabs' DFT energies. Any lead of under 0.4 J/m² then counts as a tie, as does one against a further pair that rests on the cost of a slab whose two faces are unlike. Band edges are those of the unstrained bulk crystals in HSE06, plus any spin–orbit shift, lined up by the atoms' potentials in each slab's middle, and followed to the interface along any field there. The spin–orbit shifts of InGaSb₂ are HSE06's own, on that build. They're how far the whole zone's edges move, against the mean potential, when the coupling is turned on. The spin–orbit shifts of Sr₂ZnN₂ are from r²SCAN in VASP.", "check_against_measurements": {"summary": "The valence offsets were compared with published measurements on 103 pairs, whatever face was measured, and the conduction offsets on 40, many of them derived from measured gaps. They were 0.91 and 0.93 eV off (root mean square). Half of the valence offsets were within 0.38 eV, but 19 missed by over 1 eV, and the worst by 3.9 eV. Sorted afterwards, those with a face that is said to be made neutral by a partly filled plane, or with a warning of a field, did no better than predicting no change, and those with a gap of over 6 eV were about 1.2 eV off. The work and the dipole are unchecked. About a fifth of the library was added after this comparison: most of its magnets, ordered alloys and semimetals, every crystal of over 24 atoms, and those with Pr, Nd or a noble gas.", "properties": {"valence offset": {"bar": "missed, with a mean error in a change of 0.92 eV, against a bar of 0.35 and 1.76 for predicting no change", "least_change_taken_as_resolved": "0.95 eV"}, "conduction offset": {"bar": "missed, with a mean error in a change of 0.70 eV, against a bar of 0.35 and 1.42 for predicting no change", "least_change_taken_as_resolved": "0.95 eV"}}}, "known_limit": "Our DFT code often warns that a k-mesh, which is shifted off Γ, lacks the crystal's symmetry. For 107 bulk crystals with that warning, the HSE06 gaps were within 0.1 eV of VASP's. Its effect on the slabs is untested.", "warnings": ["Under this face, InGaSb₂'s ordered cell has planes with unlike shares of In and Ga, where a random alloy's are alike. So its bare levels and the values belong to this ordering and ending, and needn't be the alloy's.", "InGaSb₂ is a small ordered cell, which stands for a crystal whose mixed atoms are usually disordered. Its gap and band edges may differ from a random one's by a few tenths of an eV.", "Nothing tests how far the two crystals would react in time, or whether this interface could be grown. Other faces, endings or oxygen contents can give very different values."], "caution": "Some of these results are doubtful; see the notes after them.", "substrate": {"formula": "InGaSb2", "space_group": "P-4m2", "lattice_lengths_A": [4.445, 4.445, 6.388], "face": "(001)", "cells_in_the_ending": 2, "outer_planes_before_relaxing": "Ga, Sb₂ at 1.5 Å", "on_the_relaxed_bare_face": "each element's outermost atom lies at a depth of 0.0 Å for Sb, 0.0 Å for Ga and 1.8 Å for In", "hse06_gap_eV": 0.08, "r2scan_rvv10_gap_without_spin_orbit_coupling_eV": 0.06, "spin_orbit_coupling_included": true, "bare_ionisation_energy_eV": 4.33, "bare_electron_affinity_eV": 4.25}, "film": {"formula": "Sr2ZnN2", "space_group": "I4/mmm", "lattice_lengths_A": [3.841, 3.841, 12.784], "face": "(001)", "cells_in_the_ending": 1, "outer_planes_before_relaxing": "SrN, Zn at 2.0 Å", "on_the_relaxed_bare_face": "each element's outermost atom lies at a depth of 0.0 Å for Sr, 0.2 Å for N and 2.0 Å for Zn", "note": "The lattice lengths are the unstrained crystal's, and the bare levels the strained film's.", "hse06_gap_eV": 1.62, "r2scan_rvv10_gap_without_spin_orbit_coupling_eV": 1.08, "spin_orbit_coupling_included": true, "bare_ionisation_energy_eV": 2.53, "bare_electron_affinity_eV": 0.91}, "fit": "5 cells of Sr₂ZnN₂(001) on 4 of InGaSb₂(001), with [120] along [010], in 79.0 Å² and 164 atoms; the film is strained by +3.5% and +3.5% in the plane and −1.2% along its normal", "values": {"valence_offset_eV": -0.98, "conduction_offset_eV": 0.56, "work_of_separation_J_per_m2": null, "shortest_distance_across_A": 1.86, "interface_dipole_eV": null, "alignment": "straddling (type I), with the lower conduction edge in InGaSb₂ and the higher valence edge in InGaSb₂"}, "standard_errors": {"work_of_separation_J_per_m2": null, "valence_offset_eV": 0.31, "conduction_offset_eV": 0.31, "interface_dipole_eV": null, "shortest_distance_across_A": 0.12}, "definitions": {"valence_offset_eV": "The film's valence edge less the substrate's.", "conduction_offset_eV": "The film's conduction edge less the substrate's.", "work_of_separation_J_per_m2": "The energy to part the interface into two relaxed slabs, with the film still strained.", "shortest_distance_across_A": "The shortest distance between an atom of the substrate and one of the film.", "interface_dipole_eV": "How far joining raises the film's levels against the substrate's, from where a common vacuum level puts them.", "standard_errors": "Rough allowances for tied endings, a field in a slab, charge in r²SCAN's bands or a semimetal's gap on the k-mesh. They aren't statistical, and leave out the method's own error."}, "search": ["InGaSb₂(001) is made neutral by a partly filled outer plane, and ends, before relaxing and in 2 cells of its face, in Ga, Sb₂ at 1.5 Å", "Sr₂ZnN₂ ends, before relaxing and in one cell of its face, in SrN, Zn at 2.0 Å", "InGaSb₂'s indices are on its ordered cell's axes, and its (001) is the (100) face of its parent zincblende"], "other_endings": null, "bonding": "shortest distance across 1.86 Å (N–Ga, the film's atom first); contacts within 1.17 times their covalent radii and 0.7 Å of both atoms' shortest: N–Ga 2.5 per nm² at 1.86–1.87 Å, Sr–Sb 10.1 per nm² at 3.17–3.81 Å", "structure": {"cell_A": [[0.0, 8.889, 0.0], [-8.889, 0.0, 0.0], [0.0, 0.0, 64.0]], "symbols": "Ga Sb Sb In In Sb Sb Ga Ga Sb Sb In In Sb Sb Ga Ga Sb Sb In In Sb Sb Ga Ga Sb Sb In In Sb Sb Ga Ga Sb Sb In In Sb Sb Ga Ga Sb Sb In In Sb Sb Ga Ga Sb Sb In In Sb Sb Ga Ga Sb Sb In In Sb Sb Ga Sr N Zn N Sr Sr N Zn N Sr Sr N Zn N Sr Sr N Zn N Sr Sr N Zn N Sr Sr N Zn N Sr Sr N Zn N Sr Sr N Zn N Sr Sr N Zn N Sr Sr N Zn N Sr Sr N Zn N Sr Sr N Zn N Sr Sr N Zn N Sr Sr N Zn N Sr Sr N Zn N Sr Sr N Zn N Sr Sr N Zn N Sr Sr N Zn N Sr Sr N Zn N Sr Sr N Zn N Sr", "substrate_atoms": 64, "positions_from_the_learned_potential_A": [[-2.22, 6.67, 7.67], [-6.67, 4.73, 7.68], [-2.22, 4.17, 7.68], [-8.89, 0.0, 9.46], [-0.0, 4.45, 9.47], [-0.0, 6.67, 11.2], [-8.88, 2.23, 11.2], [-2.22, 6.67, 12.67], [-2.22, 2.22, 12.67], [-6.67, 4.44, 14.15], [-2.22, 4.44, 14.15], [0.0, 0.0, 15.86], [0.0, 4.44, 15.86], [0.0, 6.67, 17.57], [0.0, 2.22, 17.57], [-2.22, 6.67, 19.05], [-2.22, 2.22, 19.05], [-6.67, 4.44, 20.54], [-2.22, 4.44, 20.54], [0.0, 0.0, 22.25], [0.0, 4.44, 22.25], [0.0, 6.67, 23.96], [0.0, 2.22, 23.96], [-2.22, 6.67, 25.44], [-2.22, 2.22, 25.44], [-6.71, 4.44, 26.9], [-2.19, 4.44, 26.9], [-8.88, 0.01, 28.83], [-0.01, 4.46, 28.68], [-8.5, 6.58, 30.5], [-0.38, 2.33, 30.49], [-2.96, 2.44, 31.49], [-6.67, 2.22, 7.67], [-2.22, 0.28, 7.68], [-6.66, 8.61, 7.68], [-4.44, 4.45, 9.46], [-4.44, 0.0, 9.47], [-4.45, 2.23, 11.2], [-4.44, 6.67, 11.2], [-6.67, 2.22, 12.67], [-6.67, 6.67, 12.67], [-2.22, 0.0, 14.15], [-6.67, 0.0, 14.15], [-4.44, 4.44, 15.86], [-4.44, 0.0, 15.86], [-4.44, 2.22, 17.57], [-4.44, 6.67, 17.57], [-6.67, 2.22, 19.05], [-6.67, 6.67, 19.05], [-2.22, 0.0, 20.54], [-6.67, 0.0, 20.54], [-4.44, 4.44, 22.25], [-4.44, 0.0, 22.25], [-4.44, 2.22, 23.96], [-4.44, 6.67, 23.96], [-6.67, 2.22, 25.44], [-6.67, 6.67, 25.44], [-2.13, 0.0, 26.93], [-6.75, 8.89, 26.93], [-4.45, 4.44, 28.54], [-4.44, 0.0, 28.5], [-5.15, 2.2, 30.16], [-3.73, 6.68, 30.13], [-5.9, 6.29, 31.47], [-3.56, 2.36, 56.33], [-6.23, 3.24, 56.09], [-6.23, 3.25, 54.27], [-6.23, 3.24, 52.44], [-3.57, 2.36, 52.27], [-6.23, 3.25, 49.97], [-3.57, 2.36, 49.79], [-3.57, 2.36, 47.97], [-3.57, 2.36, 46.14], [-6.24, 3.25, 45.96], [-3.57, 2.36, 43.65], [-6.24, 3.25, 43.47], [-6.24, 3.25, 41.65], [-6.24, 3.25, 39.82], [-3.57, 2.36, 39.64], [-6.23, 3.27, 37.3], [-3.59, 2.36, 36.98], [-0.01, 4.24, 35.47], [-8.82, 4.6, 33.72], [-6.83, 3.29, 32.91], [-0.0, 4.14, 56.33], [-2.67, 5.02, 56.09], [-2.67, 5.02, 54.27], [-2.68, 5.02, 52.44], [-0.02, 4.14, 52.27], [-2.68, 5.03, 49.97], [-0.01, 4.14, 49.79], [-0.01, 4.14, 47.97], [-0.01, 4.13, 46.14], [-2.68, 5.03, 45.96], [-0.01, 4.14, 43.65], [-2.68, 5.02, 43.47], [-2.68, 5.02, 41.65], [-2.68, 5.02, 39.82], [-0.01, 4.14, 39.64], [-2.68, 5.03, 37.31], [-0.03, 4.05, 37.26], [-5.42, 5.98, 35.15], [-5.62, 6.23, 33.31], [-2.12, 5.41, 32.86], [-1.78, 7.69, 56.33], [-4.45, 8.58, 56.09], [-4.45, 8.58, 54.27], [-4.46, 8.58, 52.44], [-1.79, 7.69, 52.27], [-4.46, 8.58, 49.97], [-1.79, 7.69, 49.79], [-1.79, 7.69, 47.97], [-1.79, 7.69, 46.14], [-4.46, 8.58, 45.96], [-1.79, 7.69, 43.65], [-4.46, 8.58, 43.47], [-4.46, 8.58, 41.65], [-4.46, 8.58, 39.82], [-1.79, 7.69, 39.64], [-4.46, 8.59, 37.33], [-1.8, 7.64, 37.25], [-7.03, 0.7, 35.46], [-7.04, 0.85, 33.67], [-4.46, 8.78, 33.09], [-7.11, 0.58, 56.33], [-0.89, 1.47, 56.09], [-0.9, 1.47, 54.27], [-0.9, 1.47, 52.44], [-7.13, 0.58, 52.27], [-0.9, 1.47, 49.97], [-7.12, 0.58, 49.79], [-7.12, 0.58, 47.97], [-7.13, 0.58, 46.14], [-0.9, 1.47, 45.96], [-7.12, 0.58, 43.65], [-0.9, 1.47, 43.47], [-0.9, 1.47, 41.65], [-0.9, 1.47, 39.82], [-7.12, 0.58, 39.64], [-0.88, 1.48, 37.37], [-7.12, 0.53, 37.25], [-3.43, 2.45, 35.16], [-3.14, 2.4, 33.34], [-0.79, 1.25, 33.46], [-5.34, 5.91, 56.33], [-8.01, 6.8, 56.09], [-8.01, 6.8, 54.27], [-8.01, 6.8, 52.44], [-5.35, 5.91, 52.27], [-8.01, 6.8, 49.97], [-5.35, 5.91, 49.79], [-5.35, 5.91, 47.97], [-5.35, 5.91, 46.14], [-8.01, 6.8, 45.96], [-5.35, 5.91, 43.65], [-8.01, 6.8, 43.47], [-8.01, 6.8, 41.65], [-8.01, 6.8, 39.82], [-5.35, 5.91, 39.64], [-8.03, 6.82, 37.38], [-5.35, 5.9, 36.97], [-1.9, 7.71, 35.46], [-1.9, 7.85, 33.67], [-8.1, 7.06, 33.61]], "relaxed_positions_A": [[-2.22, 6.67, 7.67], [-6.67, 4.73, 7.68], [-2.22, 4.17, 7.68], [-8.89, 0.0, 9.46], [0.0, 4.45, 9.47], [-0.0, 6.67, 11.2], [-8.88, 2.23, 11.2], [-2.22, 6.67, 12.67], [-2.22, 2.22, 12.67], [-6.67, 4.44, 14.15], [-2.22, 4.44, 14.15], [0.0, 0.0, 15.86], [0.0, 4.44, 15.86], [0.0, 6.67, 17.57], [0.0, 2.22, 17.57], [-2.22, 6.67, 19.05], [-2.22, 2.22, 19.05], [-6.67, 4.44, 20.54], [-2.22, 4.44, 20.54], [0.0, 0.0, 22.25], [0.0, 4.44, 22.25], [0.0, 6.67, 23.96], [0.0, 2.22, 23.96], [-2.22, 6.67, 25.44], [-2.22, 2.22, 25.44], [-6.7, 4.45, 26.91], [-2.19, 4.44, 26.91], [-8.88, -0.0, 28.82], [-0.01, 4.45, 28.67], [-8.53, 6.57, 30.49], [-0.35, 2.31, 30.49], [-2.97, 2.43, 31.5], [-6.67, 2.22, 7.67], [-2.22, 0.28, 7.68], [-6.66, 8.61, 7.68], [-4.44, 4.45, 9.46], [-4.44, 0.0, 9.47], [-4.45, 2.23, 11.2], [-4.44, 6.67, 11.2], [-6.67, 2.22, 12.67], [-6.67, 6.67, 12.67], [-2.22, 0.0, 14.15], [-6.67, 0.0, 14.15], [-4.44, 4.44, 15.86], [-4.44, 0.0, 15.86], [-4.44, 2.22, 17.57], [-4.44, 6.67, 17.57], [-6.67, 2.22, 19.05], [-6.67, 6.67, 19.05], [-2.22, 0.0, 20.54], [-6.67, 0.0, 20.54], [-4.44, 4.44, 22.25], [-4.44, 0.0, 22.25], [-4.44, 2.22, 23.96], [-4.44, 6.67, 23.96], [-6.67, 2.22, 25.44], [-6.67, 6.67, 25.44], [-2.14, 0.0, 26.94], [-6.75, 8.89, 26.94], [-4.44, 4.45, 28.55], [-4.45, 0.0, 28.5], [-5.15, 2.21, 30.16], [-3.72, 6.7, 30.15], [-5.9, 6.28, 31.48], [-3.55, 2.38, 56.35], [-6.22, 3.26, 56.11], [-6.23, 3.27, 54.29], [-6.23, 3.26, 52.47], [-3.57, 2.38, 52.29], [-6.23, 3.27, 49.99], [-3.56, 2.38, 49.81], [-3.56, 2.38, 47.99], [-3.56, 2.38, 46.16], [-6.23, 3.27, 45.98], [-3.56, 2.38, 43.68], [-6.23, 3.27, 43.5], [-6.23, 3.27, 41.67], [-6.23, 3.27, 39.85], [-3.56, 2.38, 39.67], [-6.24, 3.27, 37.31], [-3.57, 2.38, 37.0], [-0.01, 4.24, 35.49], [-8.85, 4.52, 33.73], [-6.8, 3.27, 32.92], [0.0, 4.16, 56.35], [-2.67, 5.04, 56.11], [-2.67, 5.04, 54.29], [-2.67, 5.04, 52.47], [-0.01, 4.16, 52.29], [-2.67, 5.04, 49.99], [-0.01, 4.16, 49.81], [-0.01, 4.16, 47.99], [-0.01, 4.15, 46.16], [-2.67, 5.04, 45.98], [-0.01, 4.16, 43.68], [-2.67, 5.04, 43.5], [-2.67, 5.04, 41.67], [-2.68, 5.04, 39.85], [-0.01, 4.16, 39.67], [-2.67, 5.05, 37.32], [-0.02, 4.09, 37.29], [-5.42, 5.98, 35.16], [-5.6, 6.19, 33.32], [-2.18, 5.42, 32.89], [-1.78, 7.71, 56.35], [-4.44, 8.6, 56.11], [-4.45, 8.6, 54.29], [-4.45, 8.6, 52.47], [-1.79, 7.71, 52.29], [-4.45, 8.6, 49.99], [-1.79, 7.71, 49.81], [-1.79, 7.71, 47.99], [-1.79, 7.71, 46.16], [-4.45, 8.6, 45.98], [-1.79, 7.71, 43.68], [-4.45, 8.6, 43.5], [-4.45, 8.6, 41.67], [-4.45, 8.6, 39.85], [-1.79, 7.71, 39.67], [-4.46, 8.61, 37.33], [-1.79, 7.67, 37.28], [-7.04, 0.68, 35.48], [-7.04, 0.78, 33.69], [-4.47, 8.77, 33.1], [-7.11, 0.6, 56.35], [-0.89, 1.49, 56.11], [-0.89, 1.49, 54.29], [-0.9, 1.49, 52.47], [-7.12, 0.6, 52.29], [-0.9, 1.49, 49.99], [-7.12, 0.6, 49.81], [-7.12, 0.6, 47.99], [-7.12, 0.6, 46.16], [-0.9, 1.49, 45.98], [-7.12, 0.6, 43.68], [-0.9, 1.49, 43.5], [-0.9, 1.49, 41.67], [-0.9, 1.49, 39.85], [-7.12, 0.6, 39.67], [-0.87, 1.5, 37.38], [-7.1, 0.57, 37.28], [-3.44, 2.45, 35.18], [-3.18, 2.37, 33.35], [-0.78, 1.31, 33.49], [-5.33, 5.93, 56.35], [-8.0, 6.82, 56.11], [-8.0, 6.82, 54.29], [-8.01, 6.82, 52.47], [-5.34, 5.93, 52.29], [-8.01, 6.82, 49.99], [-5.34, 5.93, 49.81], [-5.34, 5.93, 47.99], [-5.34, 5.93, 46.16], [-8.01, 6.82, 45.98], [-5.34, 5.93, 43.68], [-8.01, 6.82, 43.5], [-8.01, 6.82, 41.67], [-8.01, 6.82, 39.85], [-5.34, 5.93, 39.67], [-8.03, 6.84, 37.39], [-5.34, 5.93, 36.98], [-1.88, 7.74, 35.48], [-1.89, 7.85, 33.7], [-8.11, 7.03, 33.6]], "largest_force_eV_per_A": 0.035}, "notes_on_the_results": {"warnings": ["InGaSb₂'s bare levels, and so the dipole, are those of its partly filled plane, and may be far from a real surface's. So may the line-up, where the crystals hardly bond.", "Spin–orbit coupling may close or invert InGaSb₂'s gap, so its edges may be out by a few tenths of an eV.", "In the slab of Sr₂ZnN₂, the elements' potentials have shifted from the bulk's by amounts that differ by 0.33 eV, and their mean places its edges.", "Alone, the slab of Sr₂ZnN₂ has states deep in its gap, as a face that isn't fully reconstructed does. Its bare levels, the dipole and the work may therefore be far from a real surface's, and so may the line-up where the crystals hardly bond.", "Alone, the slab of InGaSb₂ has rearranged, moving an atom of Ga by 1.4 Å. Its bare levels are that slab's, and the work is measured against it.", "Another arrangement ties with the reported one, so its values could have come first.", "The comparison with measurements had no search of the whole zone, and took every spin–orbit shift from r²SCAN, so it doesn't test how the edges of InGaSb₂ are found here."], "why_null": "Values of other_endings, work_of_separation_J_per_m2 and interface_dipole_eV that aren't known to be sound are left out."}, "run_times": ["structure search with the learned potential PET-MAD and D3 (164 atoms): 340 s on 16 vCPUs (AMD EPYC).", "r²SCAN+rVV10 potentials and edges of a bulk crystal in our DFT code, 2 runs (4 to 5 atoms): 4 s each on 16 vCPUs (AMD EPYC).", "HSE06 band edges of a bulk crystal in our DFT code, 2 runs (4 to 5 atoms): 6 s each on 16 vCPUs (AMD EPYC).", "r²SCAN+rVV10 relaxation of a slab in our DFT code, 5 runs (64 to 164 atoms): 45 to 599 s each on 16 vCPUs (AMD EPYC, Intel Xeon).", "r²SCAN+rVV10 single point of a slab in our DFT code, 2 runs (164 atoms): 320 to 643 s each on 60 vCPUs (AMD EPYC, Intel Xeon).", "r²SCAN+rVV10 single point of a slab in our DFT code, 3 runs (64 to 100 atoms): 87 to 88 s each on 16 vCPUs (AMD EPYC, Intel Xeon).", "structure search with the learned potential PET-MAD and D3 (164 atoms): 402 s on 16 vCPUs (AMD EPYC).", "r²SCAN+rVV10 single point of a slab in our DFT code, 3 runs (164 atoms): 306 to 1,620 s each on 32 vCPUs (AMD EPYC, Intel Xeon).", "r²SCAN+rVV10 single point of a slab in our DFT code, 4 runs (64 to 100 atoms): 62 to 90 s each on 16 vCPUs (AMD EPYC).", "potentials and band edges of a bulk crystal in our DFT code, in r²SCAN+rVV10, 2 runs (4 to 5 atoms): 7 to 9 s each on 16 vCPUs (Intel Xeon).", "r²SCAN+rVV10 relaxation of a slab in our DFT code, 2 runs (164 atoms): 185 to 715 s each on 32 vCPUs (AMD EPYC, Intel Xeon).", "r²SCAN+rVV10 relaxation of a slab in our DFT code, 2 runs (64 atoms): 64 to 177 s each on 16 vCPUs (AMD EPYC, Intel Xeon).", "energies of bare slabs, with their faces cut and relaxed, in the learned potential PET-MAD with D3, 2 runs (64 atoms): 26 s each on 4 vCPUs (Intel Xeon).", "HSE06 band edges of InGaSb₂, at listed points and over the zone, in our DFT code (4 atoms): 8 s on 16 vCPUs (AMD EPYC).", "HSE06 band edges of InGaSb₂ over the zone, without and with spin–orbit coupling, each started from r²SCAN, in our DFT code (4 atoms): 70 s on 16 vCPUs (Intel Xeon).", "HSE06 band edges of Sr₂ZnN₂, at listed points and over the zone, in our DFT code (5 atoms): 13 s on 16 vCPUs (Intel Xeon)."]}